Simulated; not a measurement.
{"series": "Reactions with GeH2 in the gas: insertion, at a precursor's Br", "what_changes": "the precursor, which may be a fragment of one or the product of its earlier exchanges, and may never have been made", "about": "These values are gathered from the members' own records, and the series may have further members that aren't given here. A pair of members is compared in the methods that have both. The methods disagree on it if two put it in opposite orders, each by more than any stated margin, and it's otherwise too close to tell if one is within that margin. Signs are counted likewise. A percentage is null where the mean size is within the margin. Agreement between methods doesn't show that they're right.", "quantities": [{"quantity": "the reaction's enthalpy at 298 K, in kJ/mol", "methods_and_checks": ["Single points in def2-TZVPD in PySCF, on ωB97X-D3(BJ) structures (or in a few cases ωB97X-V's) that the learned potential OrbMol-v2 proposed, with harmonic thermal terms. Each is one reaction of free molecules in the gas, which was listed by rule, and the pair may react faster in another way. Against measurements on small molecules, ωB97M-V missed three of our five marks. Its reaction enthalpies are off by 7 kJ/mol on average (8%) in 27 cases with no transition metal, which passed, and by 20 (24%) in 14 with one, which missed. Its 16 rates of abstraction are off threefold on average, which passed. Its 12 other rates are off twentyfold, and their changes between like cases by 106%, which missed. The worst are its only two of transition metals: Ti(NMe2)4 with NH3 is ten million times too slow, for no known reason, and Fe(CO)4 with H2, which changes spin, 20,000 times too fast. Its 20 activation energies are off by 7 kJ/mol (42%), which missed. In that order CCSD(T), which lacks that Ti case, is off by 6%, 16%, elevenfold, eightfold and 21%. Four more cases have no calculated rate. Nearly all the rates are of silanes and germanes, and none is of Mo, W, Ru, Rh or Ir, nor of an exchange between centres, a silylation, an addition to an oxo or a transfer of O."], "members": [{"note": "Its own record has doubts.", "ωB97M-V": -162.3, "PW6B95-D3(BJ)": -166.7, "PBE0-D3(BJ)": -181.4, "r²SCAN-D4": -183.8}, {"note": "Its own record has doubts.", "ωB97M-V": -141.6, "PW6B95-D3(BJ)": -148.8, "PBE0-D3(BJ)": -158.0, "r²SCAN-D4": -159.8}, {"note": "Its own record has doubts.", "ωB97M-V": -165.8, "PW6B95-D3(BJ)": -174.5, "PBE0-D3(BJ)": -191.1, "r²SCAN-D4": -191.4}, {"note": "Its own record has doubts.", "ωB97M-V": -161.3, "PW6B95-D3(BJ)": -167.6, "PBE0-D3(BJ)": -174.3, "r²SCAN-D4": -166.9}, {"note": "Its own record has doubts.", "ωB97M-V": -106.8, "PW6B95-D3(BJ)": -111.5, "PBE0-D3(BJ)": -120.3, "r²SCAN-D4": -112.4}, {"note": "Its own record has doubts.", "ωB97M-V": -201.2, "PW6B95-D3(BJ)": -203.9, "PBE0-D3(BJ)": -211.6, "r²SCAN-D4": -201.6}]}, {"quantity": "the enthalpy of the fastest path's highest saddle over the free reactants at 298 K, in kJ/mol", "methods_and_checks": ["Single points in def2-TZVPD in PySCF, on ωB97X-D3(BJ) structures (or in a few cases ωB97X-V's) that the learned potential OrbMol-v2 proposed, with harmonic thermal terms. Each is one reaction of free molecules in the gas, which was listed by rule, and the pair may react faster in another way. Against measurements on small molecules, ωB97M-V missed three of our five marks. Its reaction enthalpies are off by 7 kJ/mol on average (8%) in 27 cases with no transition metal, which passed, and by 20 (24%) in 14 with one, which missed. Its 16 rates of abstraction are off threefold on average, which passed. Its 12 other rates are off twentyfold, and their changes between like cases by 106%, which missed. The worst are its only two of transition metals: Ti(NMe2)4 with NH3 is ten million times too slow, for no known reason, and Fe(CO)4 with H2, which changes spin, 20,000 times too fast. Its 20 activation energies are off by 7 kJ/mol (42%), which missed. In that order CCSD(T), which lacks that Ti case, is off by 6%, 16%, elevenfold, eightfold and 21%. Four more cases have no calculated rate. Nearly all the rates are of silanes and germanes, and none is of Mo, W, Ru, Rh or Ir, nor of an exchange between centres, a silylation, an addition to an oxo or a transfer of O."], "members": [{"member": "SiBr4 + GeH2 → GeH2BrSiBr3", "note": "Its own record has doubts.", "ωB97M-V": 0.3, "PW6B95-D3(BJ)": -13.5, "PBE0-D3(BJ)": -20.3, "r²SCAN-D4": -19.0}, {"member": "TiBr4 + GeH2 → Ti(GeH2Br)Br3", "note": "Its own record has doubts.", "ωB97M-V": -25.0, "PW6B95-D3(BJ)": -32.2, "PBE0-D3(BJ)": -34.4, "r²SCAN-D4": -34.6}], "agreement": {"margin": 4.0, "all methods": {"on_each_member's_sign": {"agree": 1, "disagree": 0, "too_close_to_tell": 1}, "on_each_pair's_order": {"agree": 1, "disagree": 0}}, "PW6B95-D3(BJ) against ωB97M-V": {"on_each_member's_sign": {"agree": 1, "disagree": 0, "too_close_to_tell": 1}, "on_each_pair's_order": {"agree": 1, "disagree": 0}, "mean_difference": -10.5, "mean_absolute_difference_as_percent_of_the_mean_size": 83.0, "mean_absolute_difference_in_changes_between_members_as_percent_of_their_mean_size": 26.1}, "PBE0-D3(BJ) against ωB97M-V": {"on_each_member's_sign": {"agree": 1, "disagree": 0, "too_close_to_tell": 1}, "on_each_pair's_order": {"agree": 1, "disagree": 0}, "mean_difference": -15.0, "mean_absolute_difference_as_percent_of_the_mean_size": 118.6, "mean_absolute_difference_in_changes_between_members_as_percent_of_their_mean_size": 44.3}, "r²SCAN-D4 against ωB97M-V": {"on_each_member's_sign": {"agree": 1, "disagree": 0, "too_close_to_tell": 1}, "on_each_pair's_order": {"agree": 1, "disagree": 0}, "mean_difference": -14.5, "mean_absolute_difference_as_percent_of_the_mean_size": 114.2, "mean_absolute_difference_in_changes_between_members_as_percent_of_their_mean_size": 38.3}}}]}